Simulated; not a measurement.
{"formula": "Fr3LaF6", "space_group": "C2/m", "property": "Bader charges", "method": {"name": "r²SCAN, with Bader's analysis of the density", "program": "our DFT code", "known_error": "In our tests on over 100 crystals, our DFT code's and VASP's mean charges of an element differed by 0.01 e in the median, and by about 0.3 e at most, in perchlorates, where our DFT code's match a calculation with all the electrons."}, "notes": ["A Bader charge is not an oxidation state: in a salt it's usually smaller, and in an alloy it also counts how the atoms share the space.", "Our own script averages the atoms' charges, and gives any maximum of the density on a bond between two like atoms of a non-metal or metalloid to those atoms.", "The values leave out spin–orbit coupling.", "The remaining notes are on the crystal's structure and ground state.", "Nearly all the compounds of Fr from which the hull is built are copies of like elements' compounds, so a missing competing phase is likelier than usual.", "The gap of a halide in r²SCAN is typically 25 to 35% too narrow, by our tests.", "With spin–orbit coupling a gap in r²SCAN is usually too narrow, so it needn't be nearer the real one than the gap without."], "structure": {"cell": {"a": 12.303, "b": 7.14, "c": 7.366, "beta": 123.88}, "sites": [["Fr", "2a", 0, 0, 0], ["Fr", "4i", 0.2452, 0, 0.7292], ["La", "2d", 0, 0.5, 0.5], ["F", "4i", 0.2903, 0, 0.1797], ["F", "8j", 0.0677, 0.2726, 0.3559]], "relaxed_in": "r²SCAN", "starting_structure": "a guess, made by putting other elements into another crystal's structure, with its cell estimated from like compounds, by learned potentials and a fit to DFT's volumes"}, "values": {"mean_charges_e": {"Fr": 0.93, "La": 2.31, "F": -0.85}, "mean_basin_volumes_Å3": {"Fr": 43.0, "La": 19.2, "F": 19.6}}, "ground_state": {"method": "r²SCAN", "program": "our DFT code", "energy_above_hull_meV_per_atom": 21, "magnetic_order": "none"}, "run_times": {"this_property": ["Our DFT code, r²SCAN single point with Bader charges (10 atoms, 144 k-points): 25 s on 4 vCPUs (Intel Xeon)."]}}